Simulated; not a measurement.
{"property": "local vibrational modes of a defect", "host": "4H-SiC", "formula": "SiC", "defect": "an interstitial C paired with an interstitial F", "symbol": "C_i–F_i", "charge": "-2", "space_group_of_the_host": "P6_3mc", "series": ["Local modes of an interstitial C paired with another defect, in 4H-SiC", "Local modes of C_i–F_i in 4H-SiC, by charge", "Local modes of C_i–F_i(-2) across hosts"], "method": "Every value is calculated by DFT, and not measured, in the plane-wave PAW program VASP 6.6.1, and is in the meta-GGA r²SCAN unless it's under another method's name. The cell has 96 sites, on the lattice of r²SCAN in our DFT code, with one mean-value k-point, a cutoff of 500 eV and the PAW files C_GW_new, F_GW_new and Si. Its charge has a uniform background, and its forces no correction for that. Each run began with a rough one in PBEsol, from neutral atoms, whose mismatch in charge can set off a BRMIX warning there. The form and spin that it starts from were the lowest at this charge in HSE06, in a search of many sites, shapes and spins in our DFT code, on an earlier build, in which this charge is stable for some Fermi levels. That leaves out states whose carrier spreads into the host's bands. Such a search misses a lower form in about 4% of cases. r²SCAN relaxed that start, and moved each light atom (C#1 and F#2) by ±0.02 Å along three axes. The other force constants began as the perfect supercell's in r²SCAN, with guessed springs for new bonds. Those that a local mode needs were then calculated, by further moves along it, until at least 95% of it lay along calculated moves. That analysis is by our own code. To compare methods, the screened hybrid HSE06 and the GGAs PBEsol and RPBE were each set to relax the defect in that cell, and to move it there along the highest of those modes, up to three (only the highest of a degenerate set), allowing for a small change in their shape. All keep that one lattice. Each method's own would change its values. There is no dispersion term, spin–orbit coupling, temperature or zero-point expansion of the lattice.", "lab_check": "For modes of heavier atoms, r²SCAN passed a check against 45 measured lines in semiconductors, with none in an oxide. It found no mode for one. Its harmonic values of the rest were 2.0% off on average and 9% at worst, and its changes between defects in one host were 8% off, with the right sign in 269 of the 270 that were over 3%. HSE06 was about 2% off, and PBEsol and RPBE 3 to 4% too low. Over both H and heavier atoms, 45 isotope shifts were 4.6% off. Most of the measured lines were read in abstracts, reviews and tables, and no mode in a gap of the host's bands was among them.", "known_error": "In 95 defects in oxides, nitrides and other crystals with wide gaps, a cell of about twice this size changed local modes by 0.5% on average and 2.6% at most, but for one that relaxed otherwise. A 2×2×2 k-mesh changed those of about 120 defects by 0.2% on average and 3% at most. Harder PAW files at 950 eV changed 115 defects' modes by 0.5% on average and 7% at most. Moving every atom changed three defects' by at most 0.2%. A mode near a band's edge can count as local in one cell and not in another, and one can be missed if it's weakly localised, above all in a gap, or if it lies mostly on a displaced neighbour. Under 1,000 cm⁻¹ HSE06's values, which come from its forces, are now and then rough. ", "definitions": "A local mode here lies outside the perfect crystal's phonon bands (over 1% above their top, or in a gap and 2.5% clear of them), and has at least 30% of its kinetic energy on the light atoms and their neighbours. The defect's other atoms may have modes of their own, which are given apart, and only where they were calculated and lie over 2% above the bands. The point group is that of the atoms within about 3 Å of the defect, to 0.05 Å. Modes that it makes degenerate are given as one, at their mean, since the cell's shape and its k-points can split them, and can lower the point group too. Wavenumbers are harmonic unless they're called anharmonic, and are for each element's commonest isotope. Whether a mode shows in infrared absorption or Raman scattering isn't calculated. A light atom's force constants and own wavenumbers are with every other atom held, along its three principal axes, and aren't lines of a spectrum. Its quartiles are those of the wavenumbers among which its kinetic energy along that axis is shared once all atoms move. Inside the host's bands these are rough, since they rest mostly on the perfect crystal's force constants, and are no sharp lines. A small v is a vacancy.", "notes": ["It may have further local modes, whose calculation didn't settle."], "structure_in_r²SCAN": {"shape": "One F lies between the sites, with 4 Si at 1.91 to 2.06 Å and 7 C at 2.28 to 2.45 Å. One C lies 0.80 Å from a 4-fold site of C, with 1 C at 1.44 Å and 3 Si at 1.79 to 1.96 Å. Those two atoms are 2.38 Å apart. Of the host's other atoms, these have drawn apart: Si–C from 1.88 to 2.87 Å.", "point_group": "Cs", "atoms_Å": {"C#1": "0.000 0.000 0.000", "F#2": "0.724 -1.766 1.419", "C#3": "1.440 0.033 0.022", "Si#4": "-1.014 -1.158 0.909", "Si#5": "0.724 -0.142 -1.702", "Si#6": "2.461 -1.144 0.911", "Si#7": "0.728 -1.986 3.337", "Si#8": "0.747 1.610 0.826", "Si#9": "0.728 -3.741 0.843", "C#10": "-0.933 -1.108 2.839", "C#11": "2.384 -1.107 2.839", "C#12": "2.348 -2.929 0.194", "C#13": "-0.894 -2.938 0.191"}, "largest_force_left_eV/Å": 0.009}, "electrons_in_r²SCAN": {"net_spin_μB": 1, "moments_in_the_atoms'_spheres_μB": {"C#1": 0.19, "C#3": 0.16}, "least_gap_within_one_spin_at_the_k_point_eV": 1.16, "energies_of_other_net_spins_above_it_unrelaxed_eV": {"3 μB": 2.02}}, "top_of_the_host's_phonon_bands_in_r²SCAN": "956 cm⁻¹, from the force constants of a perfect cell of 160 sites. Those lack the long-range field of the longest longitudinal optical waves, which may lie higher, or in a gap. Without that field a gap among the optical bands can also close, and a mode in it then isn't listed.", "local_modes": [{"r²SCAN_wavenumber_cm⁻¹": 1309, "degeneracy": 1, "lies": "37% above the host's phonon bands", "motion": "It mainly stretches C#3–C#1.", "shares_of_its_kinetic_energy": {"C#1": 0.49, "C#3": 0.46}, "moves_for_a_longest_of_1": {"C#1": "-0.94 -0.24 0.22", "C#3": "0.93 -0.20 0.21", "Si#4": "0.04 0.07 -0.05", "Si#5": "0.00 0.01 -0.10", "Si#6": "-0.04 0.07 -0.04", "Si#8": "0.00 0.06 0.03"}, "changes_of_bonds_with_those_moves": {"C#1–C#3": 1.88, "C#1–Si#4": -0.9, "C#1–Si#5": 0.65, "C#1–Si#8": 0.53}, "direction_of_C#1's_move": "77° from the c axis", "isotopes_in_r²SCAN": [{"change": "¹³C in place of ¹²C at C#1", "wavenumber_cm⁻¹": 1285, "shift_cm⁻¹": -24.3}, {"change": "¹³C in place of ¹²C at C#3", "wavenumber_cm⁻¹": 1286, "shift_cm⁻¹": -23.2}], "by_method_cm⁻¹": {"r²SCAN": 1309, "HSE06": 1327, "PBEsol": 1278, "RPBE": 1267}, "methods'_range_as_%_of_their_mean": 4.6}], "light_atoms_in_r²SCAN": [{"atom": "C#1", "neighbours_Å": {"C#3": 1.441, "Si#4": 1.788, "Si#5": 1.855, "Si#8": 1.958}, "principal_axes": [{"axis": "-0.87 -0.33 0.37", "force_constant_eV/Å²": 46.9, "own_wavenumber_cm⁻¹": 1031, "quartiles_cm⁻¹": [560, 960, 1310]}, {"axis": "-0.49 0.42 -0.76", "force_constant_eV/Å²": 23.1, "own_wavenumber_cm⁻¹": 724, "quartiles_cm⁻¹": [550, 760, 850]}, {"axis": "-0.10 0.84 0.53", "force_constant_eV/Å²": 14.6, "own_wavenumber_cm⁻¹": 575, "quartiles_cm⁻¹": [400, 510, 730]}]}, {"atom": "F#2", "neighbours_Å": {"Si#4": 1.911, "Si#6": 1.914, "Si#7": 1.93, "Si#9": 2.058, "C#10": 2.278, "C#11": 2.282, "C#12": 2.343, "C#13": 2.345, "C#1": 2.378, "C#3": 2.388}, "principal_axes": [{"axis": "-1.00 0.01 -0.02", "force_constant_eV/Å²": 16.5, "own_wavenumber_cm⁻¹": 486, "quartiles_cm⁻¹": [350, 420, 450]}, {"axis": "0.02 0.36 -0.93", "force_constant_eV/Å²": 13.7, "own_wavenumber_cm⁻¹": 442, "quartiles_cm⁻¹": [290, 380, 460]}, {"axis": "0.00 0.93 0.36", "force_constant_eV/Å²": 9.95, "own_wavenumber_cm⁻¹": 377, "quartiles_cm⁻¹": [240, 260, 390]}]}], "bonds_by_method_Å": {"C#1–C#3": {"r²SCAN": 1.441, "HSE06": 1.439, "PBEsol": 1.44, "RPBE": 1.449}, "mean from F#2 to Si#4, Si#6 and Si#7": {"r²SCAN": 1.918, "HSE06": 1.917, "PBEsol": 1.923, "RPBE": 1.928}}, "host_crystal": {"primitive_cell_Å": ["3.0779 0.0000 0.0000", "-1.5390 2.6655 0.0000", "0.0000 0.0000 10.0772"], "supercell_matrices": {"96 sites": [[4, 2, 0], [-2, 2, 0], [1, 2, 1]]}}, "run_times": ["r²SCAN relaxation, force constants and local modes, in VASP, in the small cell (98 atoms): 13,833 s on 16 vCPUs (AMD EPYC).", "HSE06 relaxation and displacements, in VASP, in the small cell (98 atoms): 2,144 s on 32 vCPUs (AMD EPYC).", "PBEsol relaxation and displacements, in VASP, in the small cell (98 atoms): 372 s on 16 vCPUs (AMD EPYC).", "RPBE relaxation and displacements, in VASP, in the small cell (98 atoms): 536 s on 16 vCPUs (AMD EPYC).", "r²SCAN single point at another spin, in VASP, in the small cell (98 atoms): 106 s on 16 vCPUs (AMD EPYC)."]}